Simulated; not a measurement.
{"property": "nucleation of a metal on a surface: a small cluster", "metal": "Rh", "atoms": 2, "substrate": "α-cristobalite SiO₂(101) with 4.9 Si–H per nm²", "series": ["Rh clusters on α-cristobalite SiO₂(101) with 4.9 Si–H per nm², by the number of atoms", "Clusters of 2 atoms on α-cristobalite SiO₂(101) with 4.9 Si–H per nm², by the metal", "Clusters of 2 Rh atoms, by the substrate"], "slab": "The slab was cut from the bulk crystal, with two sheets of tetrahedra. Its lowest layers are held at the bulk's places, and their cut bonds are capped with H. Its top was annealed with the learned potential PET-MAD-S 1.6, and r²SCAN+rVV10 then chose among several forms. Its cell has 104 atoms.", "method": "Plane-wave PAW DFT, with a dipole correction, a 2×2 k-mesh and 0.03 eV of Gaussian smearing, from which the energies are extrapolated to none. r²SCAN+rVV10 (cutoff 570 eV) chose the structures. PBEsol (510 eV) and rev-vdW-DF2 (510 eV) relaxed those again wherever they give a value, with no wider search. All are on r²SCAN+rVV10's lattice. HSE06+D3(BJ) (510 eV) gives single points on r²SCAN+rVV10's structures. In the DFT code each final energy had a search for lower electronic states with collinear spins, which doesn't try every magnetic order. There is no spin–orbit, zero-point or thermal term, and no vibrations were calculated. The free atom is in each method's lowest state, which needn't be the real atom's.", "search": "The learned potentials PET-MAD-S v1.6.0 and PET-OMat-S v1.0.0 (with D3) and a third one relaxed 430 random, grown and altered starts, and any that split or came within 4.3 Å of its periodic image was dropped. r²SCAN+rVV10 at 450 eV on a 1×1 k-mesh shifted off Γ began to relax 8 of their low structures, and went on with 4, of which 2 had the full settings. A potential also chose some of the relaxations' steps, but every structure here ends on DFT's own forces (at most 0.06 eV/Å, or 0.08 in the other relaxed methods).", "definitions": "On the learned potentials most of this metal's clusters break bonds of this surface, so flat and heaped ones aren't compared. The energies are of the lowest structure that was met by relaxing clusters onto the surface, and include any reaction, so the binding against free atoms is only a lower bound. A positive binding is a gain.", "known_errors": "This method missed our own marks against measurements. In r²SCAN+rVV10, dimers' binding on metals had a median error of 47% (0.09 eV; always guessing the measured median gives 34%), too strong in 6 of 14, with the right sign in 10 of 11 changes over 0.1 eV. Lone atoms' binding, nearly all on metals, had a median error of 26% (0.53 eV; always guessing the measured median gives 15%), too strong in 21 of 26, with the right sign in 48 of 62 changes over 0.1 eV. Whether the flat cluster of six is the lower gave the observed wetting in 50 of 59 pairs, and wrongly said 'wets' in 9 and 'does not wet' in 0, while guessing that metals alone are wetted gets 50. No nitride, silica or passivated face was among these. A search of twice the effort from another seed, on 5 random pairs of this sort, ended over 0.1 eV lower for 3 of 10 structures and as much higher for 1 (by at most 0.6 eV, or 4% of that one's binding against free atoms).", "doubts": ["Some of these results are doubtful; see the notes after them."], "energies_eV": {"energy per atom over the bulk metal": {"r²SCAN+rVV10": 2.36, "PBEsol": 2.28, "rev-vdW-DF2": 2.37}, "binding per atom, against free atoms": {"r²SCAN+rVV10": 3.43, "PBEsol": 4.4, "rev-vdW-DF2": 3.74, "HSE06+D3(BJ)": 2.92}}, "structures_in_r²SCAN+rVV10": {"surface_cell_ang": [[12.86, 0.0], [-2.05, 12.69]], "lowest": {"shape": "a line", "distances_between_neighbours_ang": [2.44], "each_atom's_nearest_in_the_slab_ang": ["H 1.54, Si 2.22, O 2.39", "H 1.53, Si 2.23"], "heights_over_the_clean_slab's_highest_atom_but_H_ang": [1.15, 1.09], "slab_bonds_parted": {"H–Si": 2}, "largest_move_of_a_slab_atom_but_H_ang": 0.46, "bader_charge_e": -0.84, "atoms'_Hirshfeld_moments_muB": [0.0, 0.0], "moment_of_the_cell_muB": 0.0, "highest_filled_and_lowest_empty_level_on_the_mesh_from_the_vacuum_eV": [-5.29, -3.85], "binding_within_the_cluster_lifted_off_and_frozen_eV": 2.25, "binding_of_that_frozen_cluster_to_the_slab_eV": 4.6, "distance_to_its_periodic_image_ang": 11.1, "atoms_from_its_middle_ang": ["Rh 0.91 -0.81 0.03", "Rh -0.91 0.81 -0.03"], "nearest_slab_atoms_ang": ["H -0.11 1.50 1.07", "H -0.12 -1.51 0.93", "Si 0.18 -2.09 -1.62", "Si 0.06 2.36 -1.29", "O 2.44 0.15 -1.54", "H -3.39 1.53 -0.18", "O -2.71 -0.33 -1.67", "H 3.67 -1.15 0.16", "O 0.40 1.50 -2.66", "O 0.59 -1.19 -2.96", "Si 1.37 0.22 -2.81", "O -1.12 3.45 -1.60", "Si -3.64 1.00 -1.56", "Si 3.86 -0.61 -1.20", "O 0.99 -3.51 -1.73"]}}, "states_in_HSE06+D3(BJ)": {"lowest": {"moment_of_the_cell_muB": 0.0, "highest_filled_and_lowest_empty_level_on_the_mesh_from_the_vacuum_eV": [-6.07, -3.4]}, "clean slab": {"band_edges_from_the_vacuum_on_a_2x2_mesh_through_Gamma_eV": [-8.93, -0.38]}}, "lone_adatom": {"in_r²SCAN+rVV10": {"each_atom's_nearest_in_the_slab_ang": ["H 1.55, Si 2.21, O 2.42"], "heights_over_the_clean_slab's_highest_atom_but_H_ang": [0.8], "slab_bonds_parted": {"H–Si": 1}, "largest_move_of_a_slab_atom_but_H_ang": 0.46, "bader_charge_e": -0.35, "atoms'_Hirshfeld_moments_muB": [0.9], "moment_of_the_cell_muB": 1.0, "highest_filled_and_lowest_empty_level_on_the_mesh_from_the_vacuum_eV": [-5.64, -3.64]}}, "free_atom's_unpaired_electrons": {"r²SCAN+rVV10": 3.0, "PBEsol": 3.0, "rev-vdW-DF2": 3.0, "HSE06+D3(BJ)": 3.0}, "bulk_metal_cohesive_energy_eV": {"r²SCAN+rVV10": 5.79, "PBEsol": 6.67, "rev-vdW-DF2": 6.11}, "clean_slab_in_r²SCAN+rVV10": {"band_edges_from_the_vacuum_on_a_2x2_mesh_through_Gamma_eV": [-8.14, -0.75]}, "notes_on_the_results": {"doubts": ["Where a surface reacts, a wider search often finds a lower lone adatom, and this one has had none. So no binding of a lone adatom, or against one, is given.", "On the learned potentials, bonds of the slab parted under 100% of the clusters of four that were let down on it. Such structures are many, so a lower one may well have been missed, for the lone adatom too."]}, "run_times": ["relaxations with a learned potential, and not DFT, 3 runs (105 to 106 atoms): 11 to 14 s each on one shared H100.", "search for a cluster's structures on the learned potential PET-MAD-S v1.6.0, 2 runs (105 to 106 atoms): 606 to 1,017 s each on 8 vCPUs (AMD EPYC).", "search for a cluster's structures on the learned potential PET-OMat-S v1.0.0, 2 runs (105 to 106 atoms): 478 to 852 s each on 8 vCPUs (AMD EPYC).", "r²SCAN+rVV10 points of a first look at a cluster, in the DFT code, 11 runs (105 to 106 atoms): 143 to 350 s each on 8 vCPUs (AMD EPYC, AMD EPYC 9755, Intel Xeon).", "r²SCAN+rVV10 points of a first look at a cluster (first steps chosen on PET-MAD-S v1.6.0, corrected to them), in the DFT code, 2 runs (105 to 106 atoms): 298 to 407 s each on 8 vCPUs (AMD EPYC 9755, Intel Xeon).", "r²SCAN+rVV10 points of a first look at a cluster (first steps chosen on PET-OMat-S v1.0.0, corrected to them), in the DFT code, 3 runs (105 to 106 atoms): 191 to 384 s each on 8 vCPUs (AMD EPYC, Intel Xeon).", "r²SCAN+rVV10 points that relax a cluster (first steps chosen on PET-OMat-S v1.0.0, corrected to them), in the DFT code, 2 runs (105 to 106 atoms): 75 to 356 s each on 8 vCPUs (AMD EPYC, Intel Xeon).", "r²SCAN+rVV10 points that relax a cluster, in the DFT code, 5 runs (105 to 106 atoms): 80 to 394 s each on 8 vCPUs (AMD EPYC 9755, Intel Xeon).", "r²SCAN+rVV10 points that relax a cluster (first steps chosen on PET-MAD-S v1.6.0, corrected to them), in the DFT code (106 atoms): 78 s on 8 vCPUs (AMD EPYC 9755).", "r²SCAN+rVV10 points that relax a cluster, with the search for lower states (first steps chosen on PET-OMat-S v1.0.0, corrected to them), in the DFT code, 2 runs (105 to 106 atoms): 210 to 509 s each on 16 vCPUs (AMD EPYC, AMD EPYC 9755).", "r²SCAN+rVV10 points that relax a cluster, with the search for lower states, in the DFT code (106 atoms): 433 s on 16 vCPUs (Intel Xeon).", "PBEsol points that relax a cluster, with the search for lower states (first steps chosen on PET-OMat-S v1.0.0, corrected to them), in the DFT code, 2 runs (105 to 106 atoms): 161 to 314 s each on 16 vCPUs (AMD EPYC, Intel Xeon).", "rev-vdW-DF2 points that relax a cluster, with the search for lower states (first steps chosen on PET-OMat-S v1.0.0, corrected to them), in the DFT code, 2 runs (105 to 106 atoms): 121 to 172 s each on 16 vCPUs (AMD EPYC).", "HSE06+D3(BJ) single point of a cluster on its slab, with the search for lower states, in the DFT code, 2 runs (105 to 106 atoms): 42 to 69 s each on one H100.", "r²SCAN+rVV10 single points of a cluster lifted off its slab, with the search for lower states, in the DFT code (2 atoms): 436 s on 8 vCPUs (Intel Xeon).", "r²SCAN+rVV10 relaxation of a clean slab (104 atoms): 216 s on 16 vCPUs (Intel Xeon).", "test of whether clusters break a slab's bonds, on the learned potential PET-MAD-S v1.6.0 (108 atoms): 330 s on 4 vCPUs (AMD EPYC).", "test of whether clusters break a slab's bonds, on the learned potential PET-OMat-S v1.0.0 (108 atoms): 229 s on 4 vCPUs (AMD EPYC).", "drawing of a cluster's random starts, 5 runs (105 to 107 atoms): 3 to 4 s each on 4 vCPUs (AMD EPYC).", "PBEsol relaxation of a clean slab, 2 runs (104 atoms): 31 to 261 s each on 16 vCPUs (AMD EPYC, AMD EPYC 9755).", "rev-vdW-DF2 relaxation of a clean slab, 2 runs (104 atoms): 123 to 143 s each on 16 vCPUs (AMD EPYC, AMD EPYC 9755).", "r²SCAN+rVV10 single point of a clean slab, with the search for lower states, in the DFT code (104 atoms): 122 s on 16 vCPUs (AMD EPYC).", "r²SCAN+rVV10 states of a free atom in the DFT code (1 atoms): 56 s on 8 vCPUs (AMD EPYC).", "r²SCAN+rVV10 relaxation of a bulk metal in the DFT code (1 atoms): 12 s on 8 vCPUs (AMD EPYC).", "r²SCAN+rVV10 single point of a clean slab, for its band edges, in the DFT code (104 atoms): 17 s on 32 vCPUs (Intel Xeon).", "PBEsol single point of a clean slab, with the search for lower states, in the DFT code (104 atoms): 140 s on 16 vCPUs (AMD EPYC 9755).", "PBEsol states of a free atom in the DFT code (1 atoms): 18 s on 8 vCPUs (AMD EPYC).", "PBEsol relaxation of a bulk metal in the DFT code (1 atoms): 8 s on 8 vCPUs (AMD EPYC).", "rev-vdW-DF2 single point of a clean slab, with the search for lower states, in the DFT code (104 atoms): 222 s on 16 vCPUs (Intel Xeon).", "rev-vdW-DF2 states of a free atom in the DFT code (1 atoms): 38 s on 8 vCPUs (AMD EPYC).", "rev-vdW-DF2 relaxation of a bulk metal in the DFT code (1 atoms): 8 s on 8 vCPUs (AMD EPYC).", "HSE06+D3(BJ) single point of a clean slab, with the search for lower states, in the DFT code (104 atoms): 1,295 s on 32 vCPUs (AMD EPYC 9755).", "HSE06+D3(BJ) states of a free atom in the DFT code (1 atoms): 57 s on 8 vCPUs (AMD EPYC).", "HSE06+D3(BJ) single point of a clean slab, for its band edges, in the DFT code (104 atoms): 117 s on 32 vCPUs (AMD EPYC 9755)."]}